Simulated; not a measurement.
{"material": "R-3m KNdS₂(0001) on Pmn2₁ Ag₃PS₄(010)", "family": "junctions of semiconductors and insulators", "design": {"substrate": "Ag3PS4", "film": "KNdS2", "fit": 1}, "method": "One abrupt interface between two stoichiometric slabs in vacuum, at 0 K, with the film strained to the substrate. Indices are on the axes of each space group's standard setting. Each crystal was relaxed beforehand in r²SCAN+rVV10 in VASP. The learned potential PET-MAD ranked its faces and endings, and with D3 chose the arrangement, and but for magnetic metals and some other magnets set the film's thinning and inner displacements and each slab's far face, which DFT holds as they are. r²SCAN+rVV10 in our DFT code (PAW, 480 eV, dipole correction) relaxed up to 6 Å on each side of the interface, and the same atoms of each slab alone, for up to three pairs of endings. The values are those of the pair with the highest work of separation less the cost of its two cuts, which is the potential's less what the bare slabs gain in DFT. Band edges are those of the unstrained bulk crystals in HSE06, plus any spin–orbit shift from r²SCAN in VASP, lined up by the atoms' potentials in each slab's middle, and followed to the interface along any field there.", "check_against_measurements": {"summary": "The valence offsets were compared with published measurements on 103 pairs, whatever face was measured, and the conduction offsets on 40, many of them derived from measured gaps. They were 0.91 and 0.93 eV off (root mean square). Half of the valence offsets were within 0.38 eV, but 19 missed by over 1 eV, and the worst by 3.9 eV. Sorted afterwards, those with a face that is said to be made neutral by a partly filled plane, or with a warning of a field, did no better than predicting no change, and those with a gap of over 6 eV were about 1.2 eV off. The work and the dipole are unchecked. About a fifth of the library was added after this comparison: most of its magnets, ordered alloys and semimetals, every crystal of over 24 atoms, and those with Pr, Nd or a noble gas.", "properties": {"valence offset": {"bar": "missed, with a mean error in a change of 0.92 eV, against a bar of 0.35 and 1.76 for predicting no change", "least_change_taken_as_resolved": "0.95 eV"}, "conduction offset": {"bar": "missed, with a mean error in a change of 0.70 eV, against a bar of 0.35 and 1.42 for predicting no change", "least_change_taken_as_resolved": "0.95 eV"}}}, "warnings": ["The 4f electrons of Nd are held in the core, as for a trivalent atom, by pslibrary's PAW files with an added f projector that was set by agreement with VASP.", "In real KNdS₂, 4f levels can lie inside this gap, which may then be narrower, and neither code has them.", "Nothing tests how far the two crystals would react in time, or whether this interface could be grown. Other faces, endings or oxygen contents can give very different values."], "caution": "Some of these results are doubtful; see the notes after them.", "substrate": {"formula": "Ag3PS4", "space_group": "Pmn2_1", "lattice_lengths_A": [7.557, 6.855, 6.489], "face": "(010)", "cells_in_the_ending": 1, "outer_planes_before_relaxing": "S₂, Ag₂ at 0.3 Å, PS at 1.0 Å, Ag at 1.4 Å", "on_the_relaxed_bare_face": "each element's outermost atom lies at a depth of 0.0 Å for S, 1.0 Å for Ag and 1.0 Å for P", "hse06_gap_eV": 2.3, "r2scan_rvv10_gap_without_spin_orbit_coupling_eV": 1.55, "spin_orbit_coupling_included": true, "bare_ionisation_energy_eV": 6.17, "bare_electron_affinity_eV": 3.88}, "film": {"formula": "KNdS2", "space_group": "R-3m", "lattice_lengths_A": [4.172, 4.172, 21.868], "face": "(0001)", "cells_in_the_ending": 2, "outer_planes_before_relaxing": "K, S₂ at 2.1 Å", "on_the_relaxed_bare_face": "each element's outermost atom lies at a depth of 0.0 Å for K, 1.7 Å for S and 3.1 Å for Nd", "note": "The lattice lengths are the unstrained crystal's, and the bare levels the strained film's.", "hse06_gap_eV": 3.07, "r2scan_rvv10_gap_without_spin_orbit_coupling_eV": 2.53, "spin_orbit_coupling_included": true, "bare_ionisation_energy_eV": 3.21, "bare_electron_affinity_eV": 0.13}, "fit": "6 cells of KNdS₂(0001) on 2 of Ag₃PS₄(010), with [1-100] along [100], in 98.1 Å² and 200 atoms; the film is strained by +4.6% and +3.7% in the plane and −4.0% along its normal", "values": {"valence_offset_eV": 1.89, "conduction_offset_eV": 2.67, "work_of_separation_J_per_m2": 0.21, "shortest_distance_across_A": 3.16, "interface_dipole_eV": -1.08, "alignment": "staggered (type II), with the lower conduction edge in Ag₃PS₄ and the higher valence edge in KNdS₂"}, "standard_errors": {"valence_offset_eV": 0.2, "conduction_offset_eV": 0.2, "interface_dipole_eV": 0.2}, "definitions": {"valence_offset_eV": "The film's valence edge less the substrate's.", "conduction_offset_eV": "The film's conduction edge less the substrate's.", "work_of_separation_J_per_m2": "The energy to part the interface into two relaxed slabs, with the film still strained.", "shortest_distance_across_A": "The shortest distance between an atom of the substrate and one of the film.", "interface_dipole_eV": "How far joining raises the film's levels against the substrate's, from where a common vacuum level puts them.", "standard_errors": "Rough allowances for tied endings, a field in a slab, charge in r²SCAN's bands or a semimetal's gap on the k-mesh. They aren't statistical, and leave out the method's own error."}, "search": ["the learned potential PET-MAD, with D3's dispersion, relaxed 32 placings, and has a work of separation of 0.45 J/m² for this one", "Ag₃PS₄ ends, before relaxing and in one cell of its face, in S₂, Ag₂ at 0.3 Å, PS at 1.0 Å, Ag at 1.4 Å", "KNdS₂(0001) is made neutral by a partly filled outer plane, and ends, before relaxing and in 2 cells of its face, in K, S₂ at 2.1 Å", "the potential has no spin, and was given La in place of Nd"], "other_endings": [], "bonding": "shortest distance across 3.16 Å (K–S, the film's atom first); contacts within 1.17 times their covalent radii and 0.7 Å of both atoms' shortest: K–S 4.1 per nm² at 3.16–3.58 Å, K–Ag 2.0 per nm² at 3.90–3.96 Å", "structure": {"cell_A": [[0.0, 7.557, 0.0], [-12.977, 0.0, 0.0], [0.0, 0.0, 64.0]], "symbols": "S S Ag Ag P S Ag S S Ag S P Ag Ag S S S S Ag Ag P S Ag S S Ag S P Ag Ag S S S S Ag Ag P S Ag S S Ag S P Ag Ag S S S S Ag Ag P S Ag S S Ag S P Ag Ag S S S S Ag Ag P S Ag S S Ag S P Ag Ag S S S S Ag Ag P S Ag S S Ag S P Ag Ag S S S S Ag Ag P S Ag S S Ag S P Ag Ag S S S S Ag Ag P S Ag S S Ag S P Ag Ag S S K S S Nd Nd S S K K S S Nd Nd S S K K S S Nd Nd S S K K S S Nd Nd S S K K S S Nd Nd S S K K S S Nd Nd S S K K S S Nd Nd S S K K S S Nd Nd S S K K S S Nd Nd S S K", "substrate_atoms": 128, "positions_from_the_learned_potential_A": [[-0.43, 2.12, 7.65], [-0.43, 5.45, 7.66], [-2.63, 1.74, 8.63], [-2.64, 5.8, 8.64], [-6.31, 3.78, 8.69], [-4.26, 3.77, 8.69], [-0.17, 0.01, 9.11], [-4.0, 7.56, 9.7], [-0.71, 3.78, 10.59], [-3.37, 3.78, 11.09], [-1.02, 7.55, 11.53], [-3.07, 7.56, 11.55], [-6.16, 2.18, 12.2], [-6.16, 5.37, 12.2], [-3.71, 1.68, 12.56], [-3.71, 5.88, 12.56], [-0.47, 2.1, 14.68], [-0.47, 5.45, 14.68], [-2.91, 1.69, 15.0], [-2.91, 5.87, 15.0], [-6.32, 3.78, 15.71], [-4.28, 3.78, 15.73], [-0.02, 0.0, 16.05], [-3.94, 0.0, 16.52], [-0.7, 3.78, 17.57], [-3.27, 3.78, 18.05], [-1.04, 0.0, 18.37], [-3.08, 0.0, 18.39], [-6.15, 2.09, 19.09], [-6.15, 5.47, 19.09], [-3.71, 1.68, 19.41], [-3.71, 5.88, 19.41], [-0.47, 2.1, 21.54], [-0.47, 5.45, 21.54], [-2.91, 1.69, 21.86], [-2.91, 5.87, 21.86], [-6.32, 3.78, 22.56], [-4.28, 3.78, 22.58], [-0.02, 0.0, 22.9], [-3.94, 0.0, 23.38], [-0.7, 3.78, 24.43], [-3.27, 3.78, 24.91], [-1.04, 0.0, 25.22], [-3.08, 0.0, 25.24], [-6.15, 2.09, 25.95], [-6.15, 5.47, 25.95], [-3.71, 1.68, 26.27], [-3.71, 5.88, 26.27], [-0.47, 2.1, 28.39], [-0.47, 5.45, 28.39], [-2.92, 1.6, 28.69], [-2.92, 5.94, 28.7], [-6.32, 3.78, 29.39], [-4.27, 3.77, 29.41], [-0.08, 7.56, 29.83], [-3.91, 7.55, 30.33], [-0.73, 3.78, 31.26], [-3.35, 3.79, 31.76], [-0.97, 0.0, 32.26], [-3.03, 0.01, 32.2], [-5.87, 1.96, 32.23], [-5.8, 5.49, 32.25], [-3.66, 1.7, 33.21], [-3.62, 5.88, 33.25], [-6.92, 2.12, 7.65], [-6.92, 5.45, 7.66], [-9.12, 1.74, 8.63], [-9.13, 5.8, 8.64], [-12.8, 3.78, 8.69], [-10.75, 3.77, 8.69], [-6.66, 0.01, 9.11], [-10.49, 7.56, 9.7], [-7.2, 3.78, 10.59], [-9.86, 3.78, 11.09], [-7.51, 7.55, 11.53], [-9.56, 7.56, 11.55], [-12.65, 2.18, 12.2], [-12.65, 5.37, 12.2], [-10.2, 1.68, 12.56], [-10.2, 5.88, 12.56], [-6.96, 2.1, 14.68], [-6.96, 5.45, 14.68], [-9.4, 1.69, 15.0], [-9.4, 5.87, 15.0], [-12.81, 3.78, 15.71], [-10.77, 3.78, 15.73], [-6.51, 0.0, 16.05], [-10.43, 0.0, 16.52], [-7.19, 3.78, 17.57], [-9.75, 3.78, 18.05], [-7.53, 0.0, 18.37], [-9.57, 0.0, 18.39], [-12.64, 2.09, 19.09], [-12.64, 5.47, 19.09], [-10.2, 1.68, 19.41], [-10.2, 5.88, 19.41], [-6.96, 2.1, 21.54], [-6.96, 5.45, 21.54], [-9.4, 1.69, 21.86], [-9.4, 5.87, 21.86], [-12.81, 3.78, 22.56], [-10.77, 3.78, 22.58], [-6.51, 0.0, 22.9], [-10.43, 0.0, 23.38], [-7.19, 3.78, 24.43], [-9.75, 3.78, 24.91], [-7.53, 0.0, 25.22], [-9.57, 0.0, 25.24], [-12.64, 2.09, 25.95], [-12.64, 5.47, 25.95], [-10.2, 1.68, 26.27], [-10.2, 5.88, 26.27], [-6.96, 2.1, 28.39], [-6.96, 5.45, 28.39], [-9.42, 1.57, 28.71], [-9.42, 5.97, 28.71], [-12.8, 3.78, 29.39], [-10.74, 3.77, 29.45], [-6.55, 0.0, 29.85], [-10.42, 7.55, 30.4], [-7.23, 3.77, 31.27], [-9.87, 3.81, 31.85], [-7.49, 7.51, 32.29], [-9.54, 7.55, 32.27], [-12.3, 2.03, 32.26], [-12.31, 5.51, 32.28], [-10.13, 1.68, 33.33], [-10.17, 5.91, 33.37], [-12.32, 0.21, 56.35], [-12.32, 2.65, 54.56], [-10.15, 6.52, 54.64], [-12.32, 5.17, 53.15], [-10.15, 1.45, 53.04], [-12.32, 0.12, 51.59], [-10.15, 3.97, 51.6], [-10.15, 6.46, 49.56], [-12.31, 2.68, 49.56], [-10.15, 1.42, 47.51], [-12.31, 5.2, 47.51], [-10.15, 3.94, 46.06], [-12.31, 0.16, 46.06], [-10.15, 6.45, 44.61], [-12.31, 2.67, 44.61], [-12.31, 5.2, 42.56], [-10.15, 1.42, 42.56], [-12.31, 0.19, 40.6], [-10.15, 3.9, 40.57], [-12.31, 2.69, 38.96], [-10.15, 6.44, 39.09], [-12.31, 5.24, 37.63], [-10.15, 1.35, 37.55], [-12.29, 0.07, 35.56], [-3.67, 0.21, 56.35], [-3.66, 2.65, 54.56], [-1.5, 6.52, 54.64], [-3.66, 5.17, 53.15], [-1.5, 1.45, 53.04], [-3.66, 0.12, 51.59], [-1.5, 3.97, 51.6], [-1.5, 6.46, 49.56], [-3.66, 2.68, 49.56], [-1.5, 1.42, 47.51], [-3.66, 5.2, 47.51], [-1.5, 3.94, 46.06], [-3.66, 0.16, 46.06], [-1.5, 6.45, 44.61], [-3.66, 2.67, 44.61], [-3.66, 5.2, 42.56], [-1.5, 1.42, 42.56], [-3.66, 0.18, 40.61], [-1.49, 3.89, 40.58], [-3.66, 2.69, 38.99], [-1.48, 6.43, 39.11], [-3.66, 5.21, 37.7], [-1.47, 1.35, 37.56], [-3.66, 0.07, 35.85], [-7.99, 0.21, 56.35], [-7.99, 2.65, 54.56], [-5.83, 6.52, 54.64], [-7.99, 5.17, 53.15], [-5.83, 1.45, 53.04], [-7.99, 0.12, 51.59], [-5.83, 3.97, 51.6], [-5.83, 6.46, 49.56], [-7.99, 2.68, 49.56], [-5.83, 1.42, 47.51], [-7.99, 5.2, 47.51], [-5.82, 3.94, 46.06], [-7.99, 0.16, 46.06], [-5.82, 6.45, 44.61], [-7.99, 2.67, 44.61], [-7.99, 5.2, 42.56], [-5.83, 1.42, 42.56], [-8.0, 0.19, 40.6], [-5.83, 3.89, 40.58], [-7.99, 2.7, 38.97], [-5.84, 6.43, 39.12], [-7.98, 5.24, 37.65], [-5.84, 1.35, 37.57], [-8.01, 0.09, 35.63]], "relaxed_positions_A": [[-0.43, 2.12, 7.65], [-0.43, 5.45, 7.66], [-2.63, 1.74, 8.63], [-2.64, 5.8, 8.64], [-6.31, 3.78, 8.69], [-4.26, 3.77, 8.69], [-0.17, 0.01, 9.11], [-4.0, 7.56, 9.7], [-0.71, 3.78, 10.59], [-3.37, 3.78, 11.09], [-1.02, 7.55, 11.53], [-3.07, 7.56, 11.55], [-6.16, 2.18, 12.2], [-6.16, 5.37, 12.2], [-3.71, 1.68, 12.56], [-3.71, 5.88, 12.56], [-0.47, 2.1, 14.68], [-0.47, 5.45, 14.68], [-2.91, 1.69, 15.0], [-2.91, 5.87, 15.0], [-6.32, 3.78, 15.71], [-4.28, 3.78, 15.73], [-0.02, 0.0, 16.05], [-3.94, 0.0, 16.52], [-0.7, 3.78, 17.57], [-3.27, 3.78, 18.05], [-1.04, 0.0, 18.37], [-3.08, 0.0, 18.39], [-6.15, 2.09, 19.09], [-6.15, 5.47, 19.09], [-3.71, 1.68, 19.41], [-3.71, 5.88, 19.41], [-0.47, 2.1, 21.54], [-0.47, 5.45, 21.54], [-2.91, 1.69, 21.86], [-2.91, 5.87, 21.86], [-6.32, 3.78, 22.56], [-4.28, 3.78, 22.58], [-0.02, 0.0, 22.9], [-3.94, 0.0, 23.38], [-0.7, 3.78, 24.43], [-3.27, 3.78, 24.91], [-1.04, 0.0, 25.22], [-3.08, 0.0, 25.24], [-6.15, 2.09, 25.95], [-6.15, 5.47, 25.95], [-3.71, 1.68, 26.27], [-3.71, 5.88, 26.27], [-0.47, 2.1, 28.39], [-0.47, 5.45, 28.39], [-2.92, 1.65, 28.71], [-2.92, 5.89, 28.72], [-6.33, 3.78, 29.41], [-4.28, 3.77, 29.43], [-0.03, 7.56, 29.81], [-3.91, 7.55, 30.28], [-0.74, 3.78, 31.27], [-3.35, 3.81, 31.81], [-0.96, 0.0, 32.2], [-3.04, 0.01, 32.17], [-5.9, 2.0, 32.38], [-5.85, 5.5, 32.37], [-3.62, 1.7, 33.2], [-3.61, 5.9, 33.24], [-6.92, 2.12, 7.65], [-6.92, 5.45, 7.66], [-9.12, 1.74, 8.63], [-9.13, 5.8, 8.64], [-12.8, 3.78, 8.69], [-10.75, 3.77, 8.69], [-6.66, 0.01, 9.11], [-10.49, 7.56, 9.7], [-7.2, 3.78, 10.59], [-9.86, 3.78, 11.09], [-7.51, 7.55, 11.53], [-9.56, 7.56, 11.55], [-12.65, 2.18, 12.2], [-12.65, 5.37, 12.2], [-10.2, 1.68, 12.56], [-10.2, 5.88, 12.56], [-6.96, 2.1, 14.68], [-6.96, 5.45, 14.68], [-9.4, 1.69, 15.0], [-9.4, 5.87, 15.0], [-12.81, 3.78, 15.71], [-10.77, 3.78, 15.73], [-6.51, 0.0, 16.05], [-10.43, 0.0, 16.52], [-7.19, 3.78, 17.57], [-9.75, 3.78, 18.05], [-7.53, 0.0, 18.37], [-9.57, 0.0, 18.39], [-12.64, 2.09, 19.09], [-12.64, 5.47, 19.09], [-10.2, 1.68, 19.41], [-10.2, 5.88, 19.41], [-6.96, 2.1, 21.54], [-6.96, 5.45, 21.54], [-9.4, 1.69, 21.86], [-9.4, 5.87, 21.86], [-12.81, 3.78, 22.56], [-10.77, 3.78, 22.58], [-6.51, 0.0, 22.9], [-10.43, 0.0, 23.38], [-7.19, 3.78, 24.43], [-9.75, 3.78, 24.91], [-7.53, 0.0, 25.22], [-9.57, 0.0, 25.24], [-12.64, 2.09, 25.95], [-12.64, 5.47, 25.95], [-10.2, 1.68, 26.27], [-10.2, 5.88, 26.27], [-6.96, 2.1, 28.39], [-6.96, 5.45, 28.39], [-9.41, 1.63, 28.73], [-9.41, 5.91, 28.73], [-12.8, 3.78, 29.41], [-10.75, 3.77, 29.48], [-6.54, 0.0, 29.84], [-10.4, 7.55, 30.34], [-7.24, 3.78, 31.27], [-9.88, 3.8, 31.92], [-7.47, 7.53, 32.24], [-9.55, 7.56, 32.24], [-12.33, 2.04, 32.35], [-12.36, 5.51, 32.4], [-10.12, 1.67, 33.32], [-10.14, 5.91, 33.34], [-12.32, 0.2, 56.31], [-12.32, 2.64, 54.52], [-10.15, 6.51, 54.6], [-12.32, 5.16, 53.11], [-10.15, 1.44, 53.0], [-12.31, 0.11, 51.55], [-10.15, 3.96, 51.56], [-10.15, 6.44, 49.52], [-12.31, 2.67, 49.52], [-10.15, 1.41, 47.47], [-12.31, 5.19, 47.47], [-10.15, 3.92, 46.02], [-12.31, 0.15, 46.02], [-10.15, 6.44, 44.57], [-12.31, 2.66, 44.57], [-12.31, 5.18, 42.52], [-10.15, 1.41, 42.52], [-12.31, 0.17, 40.47], [-10.15, 3.9, 40.45], [-12.31, 2.69, 38.94], [-10.15, 6.42, 39.03], [-12.31, 5.21, 37.55], [-10.15, 1.36, 37.51], [-12.3, 0.1, 35.73], [-3.66, 0.2, 56.31], [-3.66, 2.64, 54.52], [-1.5, 6.51, 54.6], [-3.66, 5.16, 53.11], [-1.5, 1.44, 53.0], [-3.66, 0.11, 51.55], [-1.5, 3.96, 51.56], [-1.5, 6.44, 49.52], [-3.66, 2.67, 49.52], [-1.5, 1.41, 47.47], [-3.66, 5.19, 47.47], [-1.5, 3.92, 46.02], [-3.66, 0.15, 46.02], [-1.5, 6.44, 44.57], [-3.66, 2.66, 44.57], [-3.66, 5.18, 42.52], [-1.5, 1.41, 42.52], [-3.66, 0.17, 40.46], [-1.49, 3.89, 40.45], [-3.66, 2.69, 38.95], [-1.48, 6.41, 39.05], [-3.66, 5.19, 37.61], [-1.47, 1.36, 37.52], [-3.66, 0.08, 35.91], [-7.99, 0.2, 56.31], [-7.99, 2.64, 54.52], [-5.83, 6.51, 54.6], [-7.99, 5.16, 53.11], [-5.83, 1.44, 53.0], [-7.99, 0.11, 51.55], [-5.83, 3.96, 51.56], [-5.82, 6.44, 49.52], [-7.99, 2.67, 49.52], [-5.82, 1.41, 47.47], [-7.99, 5.19, 47.47], [-5.82, 3.92, 46.02], [-7.99, 0.15, 46.02], [-5.82, 6.44, 44.57], [-7.99, 2.66, 44.57], [-7.99, 5.18, 42.52], [-5.82, 1.41, 42.52], [-7.99, 0.18, 40.47], [-5.83, 3.89, 40.46], [-7.99, 2.7, 38.93], [-5.84, 6.41, 39.05], [-7.98, 5.22, 37.57], [-5.85, 1.36, 37.5], [-8.01, 0.09, 35.74]], "largest_force_eV_per_A": 0.029}, "notes_on_the_results": {"warnings": ["In the slab of KNdS₂, the elements' potentials have shifted from the bulk's by amounts that differ by 0.29 eV, and their mean places its edges.", "KNdS₂'s bare levels, and so the dipole, are those of its partly filled plane, and may be far from a real surface's. So may the line-up, where the crystals hardly bond.", "In r²SCAN's narrower gaps the two crystals' bands overlap, so charge that passes between them may make the offsets too small."]}, "run_times": ["structure search with the learned potential PET-MAD and D3 (200 atoms): 465 s on 16 vCPUs (AMD EPYC).", "r²SCAN+rVV10 potentials and edges of a bulk crystal in our DFT code, 2 runs (4 to 16 atoms): 8 to 18 s each on 16 vCPUs (Intel Xeon).", "HSE06 band edges of a bulk crystal in our DFT code (16 atoms): 8 s on 16 vCPUs (AMD EPYC).", "HSE06 band edges of a bulk crystal in our DFT code (4 atoms): 13 s on 16 vCPUs (AMD EPYC).", "r²SCAN+rVV10 relaxation of a slab in our DFT code, 3 runs (72 to 200 atoms): 86 to 2,321 s each on 16 vCPUs (AMD EPYC, Intel Xeon).", "r²SCAN+rVV10 single point of a slab in our DFT code, 3 runs (72 to 200 atoms): 77 to 1,605 s each on 16 vCPUs (Intel Xeon)."]}